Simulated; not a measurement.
{"formula": "TaP2O7", "space_group": "P2_1", "property": "magnetic ground state among collinear orders", "method": {"name": "r²SCAN", "program": "dft", "known_error": "On insulators without a U in our tests, it told rightly whether a magnet has a net moment or is an antiferromagnet in 124 of 135, missed measured ordered moments by 0.4 μB on average, and gave an order to 9 of 22 that really have none. Its competing phases and elements may have used any of our builds. Put on one zero, their energies agreed within 0.13 meV per atom in nine of ten, but about one magnetic run in fifty ended in another state."}, "notes": ["The moments are spins alone, and a site's is that within a sphere whose radius is about 0.4 of its atom's shortest bond. That holds only a third to three quarters of a 4d or 5d ion's spin.", "The values with spin–orbit coupling rest on a further run, with no atom moved and the spins started along c. All the others leave it out.", "The magnetic orders were compared without spin–orbit coupling, which is strong on Ta, and can change which is lowest."], "caution": "Some of these results are doubtful; see the notes after them.", "structure": {"cell": {"a": 5.015, "b": 8.403, "c": 6.95, "beta": 106.92}, "sites": [["Ta", "2a", 0.2093, 0, 0.2261], ["P", "2a", 0.235, 0.7297, 0.5998], ["P", "2a", 0.3945, 0.3167, 0.0134], ["O", "2a", 0.0062, 0.1692, 0.3267], ["O", "2a", 0.1266, 0.8262, 0.4106], ["O", "2a", 0.1648, 0.4391, 0.9754], ["O", "2a", 0.2894, 0.148, 0.0128], ["O", "2a", 0.4072, 0.8536, 0.7651], ["O", "2a", 0.4246, 0.8357, 0.1282], ["O", "2a", 0.4258, 0.5941, 0.5822]], "relaxed_in": "r²SCAN", "starting_structure": "a guess, made by putting other elements into another crystal's structure, and relaxing or resizing it with learned potentials"}, "values": {"magnetic_order": "ferromagnetic", "kind_of_order_is_decided_in_this_method": false, "net_moment_μB_per_formula_unit": 1.0, "magnetisation_T": 0.083, "site_moments_μB": {"Ta": 0.41}, "with_spin_orbit": {"sizes_of_spin_moments_μB": {"Ta": 0.4}, "net_spin_moment_μB_per_formula_unit": 0.97}, "without_it_on_the_same_k_points": {"sizes_of_spin_moments_μB": {"Ta": 0.41}, "net_spin_moment_μB_per_formula_unit": 1.0}, "list_of_orders": [{"order": "parallel spins", "energy_meV_per_magnetic_atom": 0}, {"order": "spins opposed in none of the Ta–Ta pairs at 5.01 Å, none at 5.30 Å, all at 5.85 Å and all at 6.95 Å", "energy_meV_per_magnetic_atom": 0.2}, {"order": "spins opposed in none of the Ta–Ta pairs at 5.01 Å, half at 5.30 Å, half at 5.85 Å and none at 6.95 Å", "energy_meV_per_magnetic_atom": 1.0}, {"order": "spins opposed in none of the Ta–Ta pairs at 5.01 Å, half at 5.30 Å, half at 5.85 Å and all at 6.95 Å", "energy_meV_per_magnetic_atom": 1.1}, {"order": "spins opposed in all of the Ta–Ta pairs at 5.01 Å, none at 5.30 Å, all at 5.85 Å and none at 6.95 Å", "energy_meV_per_magnetic_atom": 2.2}]}, "ground_state": {"method": "r²SCAN", "program": "dft", "energy_above_hull_meV_per_atom": 72}, "notes_on_the_results": {"notes": ["By their coarse meshes of k-points, the list's energies can be several meV off.", "The magnetic order is undecided, since the lowest states are too close to rank with confidence. One of them has opposed spins and no net moment, and the values are for another.", "This is the lowest state found from 14 collinear starts. The list's distances and energies, per Ta, are from rougher runs with fewer k-points, on the structure relaxed from parallel spins. With the full k-points, and relaxed only where that promised a gain, the best other state lies 0.2 meV per Ta higher. The gap depends on the order: in r²SCAN and on the same k-points, another state, with opposed spins and no net moment, has a gap that is 0.13 eV wider. In the rougher runs, an opposed order at +2.9 meV per Ta has a gap in r²SCAN that is 0.21 eV wider than parallel spins'. The list leaves out further states, from +1.9 up.", "Without a U, the gap in r²SCAN of a compound with moments on an open d shell can be several times too narrow."]}}